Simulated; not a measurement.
{"formula": "Na5AtBr4", "space_group": "C2/m", "property": "Bader charges", "method": {"name": "r²SCAN+rVV10, with Bader's analysis of the density", "program": "our DFT code", "known_error": "In our tests on over 100 crystals, our DFT code's and VASP's mean charges of an element differed by 0.01 e in the median, and by about 0.3 e at most, in perchlorates, where our DFT code's match a calculation with all the electrons."}, "notes": ["A Bader charge is not an oxidation state: in a salt it's usually smaller, and in an alloy it also counts how the atoms share the space.", "Our own script averages the atoms' charges, and gives any maximum of the density on a bond between two like atoms of a non-metal or metalloid to those atoms.", "The values leave out spin–orbit coupling.", "The remaining notes are on the crystal's structure and ground state.", "Nearly all the compounds of At from which the hull is built are copies of like elements' compounds, so a missing competing phase is likelier than usual.", "Spin–orbit coupling, left out unless a result names it, is strong in At. In our r²SCAN tests it raised four astatides' formation energies by 0.2 eV per At atom, lowered KAtF₄'s by as much, and narrowed the astatides' gaps by up to 0.9 eV.", "The gap in r²SCAN+rVV10 is typically 20 to 30% too narrow, by our tests.", "With spin–orbit coupling a gap in r²SCAN+rVV10 is usually too narrow, so it needn't be nearer the real one than the gap without."], "values": {"mean_charges_e": {"Na": 0.87, "At": -0.82, "Br": -0.88}, "mean_basin_volumes_Å3": {"Na": 9.8, "At": 54.6, "Br": 43.4}}, "structure": {"cell": {"a": 14.153, "b": 4.281, "c": 10.486, "beta": 119.34}, "sites": [["Na", "2a", 0, 0, 0], ["Na", "4i", 0.2059, 0, 0.8152], ["Na", "4i", 0.3899, 0, 0.612], ["At", "2c", 0, 0, 0.5], ["Br", "4i", 0.2006, 0, 0.2927], ["Br", "4i", 0.4014, 0, 0.0969]], "relaxed_in": "r²SCAN+rVV10", "starting_structure": "a guess, made by putting other elements into another crystal's structure, with its cell estimated from like compounds, by learned potentials and a fit to DFT's volumes"}, "ground_state": {"method": "r²SCAN+rVV10", "program": "our DFT code", "energy_above_hull_meV_per_atom": 17, "magnetic_order": "none"}, "run_times": {"this_property": ["Our DFT code, r²SCAN+rVV10 single point with Bader charges (10 atoms, 144 k-points): 9 s on 16 vCPUs (Intel Xeon)."]}}